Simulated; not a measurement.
{"formula": "BaSc2Ni9", "space_group": "R-3m", "property": "magnetocrystalline anisotropy and orbital moments", "method": {"name": "r²SCAN with spin–orbit coupling, in the projected form, by second variation, summed by tetrahedra, without the spins' canting", "program": "dft", "known_error": "On 20 ferromagnetic metals in our tests, given their measured structures and orders, it had the measured easy direction for 16 and the anisotropy constant within a factor of two for 10, but another order can reverse its sign. r²SCAN has no unique form for spins that can tilt. On 60 random magnets with small cells, in the DFT code but with smearing, older PAW data and coarser k-meshes, the spin–orbit part in its multicollinear form, which we trust less, differed from the projected form's by a median of 21%, and had the other sign for 6."}, "notes": ["The anisotropy is for 0 K, and includes the dipolar energy. We haven't tested the orbital moments against measurements.", "An element's sites are numbered as they come in the structure."], "caution": "Some of these results are doubtful; see the notes after them.", "values": {"anisotropy_constant_MJ_per_m3": 0.043, "anisotropy_energy_meV_per_magnetic_atom": 0.005, "easy_axis": "c", "direction_is_clear_of_the_k_point_error": false, "spin_magnetisation_T": 0.14, "orbital_moments_μB": {"spins along c": {"Ba": -0.003, "Sc": -0.003, "Ni1": 0.012, "Ni2": 0.033, "Ni3": 0.022}, "spins along a": {"Ba": -0.001, "Sc": -0.002, "Ni1": 0.017, "Ni2": 0.035, "Ni3": 0.021}}}, "structure": {"cell": {"a": 4.944, "c": 23.674}, "sites": [["Ba", "3a", 0, 0, 0], ["Sc", "6c", 0, 0, 0.1427], ["Ni", "3b", 0, 0, 0.5], ["Ni", "6c", 0, 0, 0.3329], ["Ni", "18h", 0.1645, 0.8355, 0.2464]], "relaxed_in": "r²SCAN", "starting_structure": "a guess, made by putting other elements into a known structure and scaling its cell"}, "ground_state": {"method": "r²SCAN", "program": "dft", "energy_above_hull_meV_per_atom": 101, "magnetic_order": "ferromagnetic"}, "notes_on_the_results": {"notes": ["Spin–orbit coupling is added to the collinear state by second variation. In r²SCAN the spin moments within atomic spheres are Ba −0.03, Sc −0.10, Ni1 0.27, Ni2 0.35, Ni3 0.31 μB.", "The easy axis comes out as c. Spins at right angles to it, along a, cost 0.0050 meV per magnetic atom more, so K = 0.043 MJ/m³, to within about 0.030 from the k-points and how they are summed. K is too near its error, so which direction is easier isn't settled.", "In meV per magnetic atom, the energy along a less that along c is made of +0.0118 from spin–orbit coupling in second variation with smearing, −0.0070 from removing the smearing and +0.0002 from the dipolar fields between the atoms (without a sample's shape). Half the change in each element's spin–orbit energy is Ba +0.0131, Sc −0.0005, Ni −0.0021. That splits what two elements cause together equally between them, and would add up to the first part if second order were exact. The shares leave out what removing the smearing adds, so they are at best a rough guide to which element causes the anisotropy.", "Orbital moments are means over a site's atoms, projected on orthogonalised (Löwdin) atomic orbitals, in second variation, and positive where parallel to the atom's spin.", "The anisotropy field 2|K|/M would be 0.76 T and the hardness 1.63, but no field, magnetic hardness or energy product is given as a value, since K's sign isn't settled.", "The dipolar part is summed over the spin density of the run without spin–orbit coupling. It leaves out each atom's field on itself, taking an atom to be all the points that lie nearest to it.", "In its projected form, r²SCAN sees the spin density only along the direction that is being tested, so a tilt of the spins away from that direction has no exchange field. Symmetry lets the spins cant when they lie along some of these directions. The projected form leaves out the energy of that canting, which can exceed the whole anisotropy, and reverse its sign.", "The finest k-mesh has 2,048 points. The directions' energies are summed on it by tetrahedra, which have no smearing but converge more slowly with the k-mesh. The density, the spin and orbital moments and the elements' shares have a Gaussian smearing of 0.1 eV. The PAW data and the cutoff, of 528 eV, are the defaults of the DFT code.", "The remaining notes are on the crystal's structure and ground state.", "DFT often gives a metal weak moments that the real one lacks, so this one's may not be real."]}, "run_times": {"this_property": ["r²SCAN single point (12 atoms, 256 k-points, spin-polarised): 55 s on 4 vCPUs (Intel Xeon).", "NumPy and SciPy, dipolar sum over the spin density: 11 s on 4 vCPUs (Intel Xeon).", "r²SCAN single point with force-theorem magnetic anisotropy, continued from the converged state (12 atoms, 256 k-points, 2,048-point k-mesh for the non-self-consistent bands, spin-polarised): 8.1 min on 4 vCPUs (Intel Xeon).", "Together these used 37 vCPU-minutes."]}}